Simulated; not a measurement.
{"material": "P-6m2 WN(0001) on Fm-3m ZrO₂(111)", "family": "metals on semiconductors and insulators", "design": {"substrate": "ZrO2 Fm-3m", "film": "WN", "fit": 1}, "method": "One abrupt interface between two stoichiometric slabs in vacuum, at 0 K, with the film strained to the substrate. Indices are on the axes of each space group's standard setting. Each crystal was relaxed beforehand in r²SCAN+rVV10 in VASP. The learned potential PET-MAD ranked its faces and endings, and with D3 chose the arrangement, and but for magnetic metals and some other magnets set the film's thinning and inner displacements and each slab's far face, which DFT holds as they are. r²SCAN+rVV10 in our DFT code (PAW, 480 eV, dipole correction) relaxed up to 6 Å on each side of the interface, and the same atoms of each slab alone, for up to three pairs of endings. The values are those of the pair with the highest work of separation less the cost of its two cuts, which is the potential's less what the bare slabs gain in DFT. Band edges are those of the unstrained bulk crystals in HSE06, plus any spin–orbit shift from r²SCAN in VASP, lined up by the atoms' potentials in each slab's middle, and followed to the interface along any field there.", "check_against_measurements": {"summary": "The barriers were compared with published measurements on 249 pairs, whatever face was measured and with a pair's two barriers related by its measured gap, and were 0.45 eV off for electrons and 0.53 for holes (root mean square), with the largest misses on wide gaps. Their differences between two substrates under one metal beat predicting none, though for electrons only narrowly without the gaps of over 5 eV, but those between two metals on one substrate didn't: they were 0.44 eV off against 0.38, though 70% of those measured at 0.2 eV or more had the right sign. The works were compared with those of 62 pairs, mostly from liquid drops on ceramics or glass and then raised by 28% (the median by which the solid metals' calculated surface energies exceed their liquids' measured surface tensions), and were 0.76 J/m² too high on average, most of all on nitrides, SiC and diamond, and their differences were worse than predicting none (1.04 against 0.54 J/m²). The dipole is unchecked. Where two metals' barriers were calculated to differ by 0.65 eV or more, the measured difference was typically a third of that, so a ranking of metals is the calculation's, and may not hold in real contacts. The 25 electron barriers that were calculated at 0.6 eV or less, with 1.5 eV or more for holes, were 0.5 eV too low on average. About a fifth of the library was added after this comparison: most of its magnets, ordered alloys and semimetals, every crystal of over 24 atoms, and those with Pr, Nd or a noble gas. Eleven electron barriers with those metals, seven of them Cr's, were then 0.77 eV off, or 0.43 without Cr on BN, which was 2.2 eV too low. Three more were stopped unfinished.", "properties": {"electron barrier": {"bar": "missed, with an error in a change of substrate of 0.63 eV, against a bar of 0.40 and 1.31 for predicting no change", "least_change_taken_as_resolved": "0.65 eV"}, "hole barrier": {"bar": "missed, with an error in a change of substrate of 0.80 eV, against a bar of 0.40 and 1.71 for predicting no change", "least_change_taken_as_resolved": "0.8 eV"}}, "failed": {"a barrier's change between two metals on one substrate": "an error of 0.44 eV, against a bar of 0.40 and 0.38 for predicting no change", "work of separation": "an error in a change of 1.04 J/m², against a bar of 0.45 and 0.54 for predicting no change"}}, "known_limit": "Against measurements of liquid metals on crystals with a gap, this method's works of separation did worse than predicting no change. They are those of ideal, clean faces, and can be many times the measured ones, above all on diamond, SiC and nitrides. Our DFT code often warns that a k-mesh, which is shifted off Γ, lacks the crystal's symmetry. For 107 bulk crystals with that warning, the HSE06 gaps were within 0.1 eV of VASP's. Its effect on the slabs is untested.", "warnings": ["Nothing tests how far the two crystals would react in time, or whether this interface could be grown. Other faces, endings or oxygen contents can give very different values."], "substrate": {"formula": "ZrO2", "space_group": "Fm-3m", "lattice_lengths_A": [5.081, 5.081, 5.081], "face": "(111)", "cells_in_the_ending": 1, "outer_planes_before_relaxing": "O, Zr at 0.7 Å, O at 1.5 Å, O at 2.9 Å", "on_the_relaxed_bare_face": "each element's outermost atom lies at a depth of 0.0 Å for O and 0.8 Å for Zr", "hse06_gap_eV": 5.0, "r2scan_rvv10_gap_without_spin_orbit_coupling_eV": 3.89, "spin_orbit_coupling_included": true, "bare_ionisation_energy_eV": 7.88, "bare_electron_affinity_eV": 2.88}, "film": {"formula": "WN", "space_group": "P-6m2", "lattice_lengths_A": [2.845, 2.845, 2.888], "face": "(0001)", "cells_in_the_ending": 1, "outer_planes_before_relaxing": "W, N at 1.4 Å, W at 2.9 Å", "on_the_relaxed_bare_face": "each element's outermost atom lies at a depth of 0.0 Å for W and 1.5 Å for N", "note": "The lattice lengths are the unstrained crystal's, and the bare levels the strained film's.", "bare_work_function_eV": 5.5}, "fit": "7 cells of WN(0001) on 4 of ZrO₂(111), with [1-540] along [10-1], in 44.7 Å² and 140 atoms; the film is strained by −4.5% and −4.5% in the plane and +3.4% along its normal", "values": {"electron_barrier_eV": 1.38, "hole_barrier_eV": 3.62, "work_of_separation_J_per_m2": 1.85, "shortest_distance_across_A": 2.15, "interface_dipole_eV": 1.24}, "standard_errors": {}, "definitions": {"electron_barrier_eV": "The substrate's conduction edge less the Fermi level.", "hole_barrier_eV": "The Fermi level less the substrate's valence edge.", "work_of_separation_J_per_m2": "The energy to part the interface into two relaxed slabs, with the film still strained.", "shortest_distance_across_A": "The shortest distance between an atom of the substrate and one of the film.", "interface_dipole_eV": "How far joining raises the film's levels against the substrate's, from where a common vacuum level puts them."}, "search": ["the learned potential PET-MAD, with D3's dispersion, relaxed 32 placings of 2 pairs of endings, and has a work of separation of 2.48 J/m² for this one", "ZrO₂ ends, before relaxing and in one cell of its face, in O, Zr at 0.7 Å, O at 1.5 Å, O at 2.9 Å", "WN ends, before relaxing and in one cell of its face, in W, N at 1.4 Å, W at 2.9 Å"], "other_endings": ["in the same DFT with WN ending in N, W at 1.4 Å, N at 2.9 Å, which ranks 0.46 J/m² behind: electron barrier 3.24 eV, hole barrier 1.76 eV, dipole +1.29 eV and work of separation 1.32 J/m², with a bare work function of 7.40 eV for WN and N–O nearest across (its joined cell's furthest atom, of O, moved 0.45 Å)"], "bonding": "shortest distance across 2.15 Å (W–O, the film's atom first); contacts within 1.17 times their covalent radii and 0.7 Å of both atoms' shortest: W–O 13.4 per nm² at 2.15–2.17 Å, W–Zr 6.7 per nm² at 3.54–3.55 Å", "structure": {"cell_A": [[7.185, 0.0, 0.0], [-3.593, 6.223, 0.0], [0.0, 0.0, 44.8]], "symbols": "O Zr O O Zr O O Zr O O Zr O O Zr O O Zr O O Zr O O Zr O O Zr O O Zr O O Zr O O Zr O O Zr O O Zr O O Zr O O Zr O O Zr O O Zr O O Zr O O Zr O O Zr O O Zr O O Zr O O Zr O O Zr O O Zr O O Zr O O Zr O N W N W N W N W N W N W N W N W N W N W N W N W N W N W N W N W N W N W N W N W N W N W N W N W N W N W N W N W", "substrate_atoms": 84, "positions_from_the_learned_potential_A": [[0.0, 2.07, 6.78], [3.59, 6.21, 7.58], [1.8, 1.04, 8.32], [3.59, 6.22, 9.72], [1.79, 1.03, 10.47], [0.0, 2.07, 11.2], [1.8, 1.04, 12.67], [0.0, 2.07, 13.4], [-0.0, 0.0, 14.14], [0.0, 2.07, 15.6], [-0.0, 0.0, 16.34], [1.8, 1.04, 17.07], [-0.0, 0.0, 18.54], [1.8, 1.04, 19.27], [0.0, 2.07, 20.0], [1.8, 1.13, 21.46], [-0.02, 2.07, 22.18], [-3.49, 6.16, 22.89], [-0.25, 1.91, 24.41], [-3.53, 6.2, 25.16], [1.93, 1.22, 25.77], [-1.79, 5.19, 6.78], [5.39, 3.1, 7.58], [0.0, 4.15, 8.32], [5.39, 3.11, 9.72], [-0.0, 4.15, 10.47], [-1.8, 5.18, 11.2], [-0.0, 4.15, 12.67], [-1.8, 5.19, 13.4], [5.39, 3.11, 14.14], [-1.8, 5.19, 15.6], [-1.8, 3.11, 16.34], [-0.0, 4.15, 17.07], [-1.8, 3.11, 18.54], [-0.0, 4.15, 19.27], [-1.8, 5.19, 20.0], [0.08, 4.11, 21.46], [-1.8, 5.19, 22.12], [-1.78, 3.24, 22.9], [-1.8, 5.19, 24.54], [-1.81, 3.18, 25.13], [0.07, 3.97, 25.77], [3.6, 2.07, 6.78], [-0.0, 6.21, 7.58], [5.39, 1.04, 8.32], [0.0, 6.22, 9.72], [5.38, 1.03, 10.47], [3.59, 2.07, 11.2], [5.39, 1.04, 12.67], [3.59, 2.07, 13.4], [3.59, 0.0, 14.14], [3.59, 2.07, 15.6], [3.59, 0.0, 16.34], [5.39, 1.04, 17.07], [3.59, 0.0, 18.54], [5.39, 1.04, 19.27], [3.59, 2.07, 20.0], [5.38, 1.04, 21.55], [3.6, 2.07, 22.18], [-0.11, 6.16, 22.9], [3.86, 1.94, 24.39], [-0.05, 6.18, 25.13], [5.36, 1.06, 26.54], [1.8, 5.19, 6.78], [1.79, 3.1, 7.58], [3.59, 4.15, 8.32], [1.8, 3.11, 9.72], [3.59, 4.15, 10.47], [1.8, 5.18, 11.2], [3.59, 4.15, 12.67], [1.8, 5.19, 13.4], [1.8, 3.11, 14.14], [1.8, 5.19, 15.6], [1.8, 3.11, 16.34], [3.59, 4.15, 17.07], [1.8, 3.11, 18.54], [3.59, 4.15, 19.27], [1.8, 5.19, 20.0], [3.52, 4.1, 21.46], [1.8, 5.2, 22.18], [1.79, 3.12, 23.05], [1.78, 5.49, 24.41], [1.78, 3.12, 25.09], [3.38, 4.16, 25.77], [2.79, 0.16, 38.02], [2.28, 1.64, 36.82], [2.79, 0.16, 35.3], [2.28, 1.64, 33.88], [2.79, 0.17, 32.4], [2.28, 1.67, 30.88], [2.8, 0.2, 29.46], [2.22, 1.58, 27.84], [3.82, 5.5, 38.02], [-0.29, 0.75, 36.82], [3.82, 5.5, 35.3], [-0.29, 0.75, 33.88], [3.82, 5.49, 32.4], [-0.25, 0.76, 30.94], [3.8, 5.48, 29.46], [-0.33, 0.74, 28.05], [-1.31, 3.72, 38.02], [-1.83, 5.2, 36.82], [-1.32, 3.72, 35.3], [-1.83, 5.2, 33.88], [-1.3, 3.72, 32.4], [-1.82, 5.2, 30.93], [-1.28, 3.7, 29.46], [-1.81, 5.2, 28.06], [1.25, 4.61, 38.02], [0.74, 6.09, 36.82], [1.25, 4.61, 35.3], [0.74, 6.09, 33.88], [1.25, 4.6, 32.42], [0.73, 6.06, 30.95], [1.27, 4.58, 29.39], [0.77, 6.14, 28.06], [3.3, 2.83, 38.02], [2.79, 4.31, 36.82], [3.3, 2.83, 35.3], [2.79, 4.31, 33.88], [3.3, 2.83, 32.42], [2.78, 4.29, 30.88], [3.29, 2.83, 29.39], [2.89, 4.28, 27.84], [5.36, 1.05, 38.02], [4.85, 2.53, 36.82], [5.36, 1.05, 35.3], [4.84, 2.53, 33.88], [5.36, 1.05, 32.4], [4.83, 2.56, 30.95], [5.36, 1.05, 29.62], [4.89, 2.49, 28.06], [0.74, 1.94, 38.02], [0.23, 3.42, 36.82], [0.74, 1.94, 35.3], [0.23, 3.42, 33.88], [0.75, 1.94, 32.42], [0.26, 3.41, 30.88], [0.76, 1.96, 29.38], [0.22, 3.51, 27.84]], "relaxed_positions_A": [[0.0, 2.07, 6.78], [3.59, 6.21, 7.58], [1.8, 1.04, 8.32], [3.59, 6.22, 9.72], [1.79, 1.03, 10.47], [0.0, 2.07, 11.2], [1.8, 1.04, 12.67], [0.0, 2.07, 13.4], [0.0, 0.0, 14.14], [0.0, 2.07, 15.6], [0.0, 0.0, 16.34], [1.8, 1.04, 17.07], [0.0, 0.0, 18.54], [1.8, 1.04, 19.27], [0.0, 2.07, 20.0], [1.8, 1.14, 21.45], [-0.02, 2.07, 22.21], [-3.49, 6.16, 22.88], [-0.25, 1.91, 24.39], [-3.53, 6.24, 25.19], [1.94, 1.2, 25.76], [-1.79, 5.19, 6.78], [5.39, 3.1, 7.58], [0.0, 4.15, 8.32], [5.39, 3.11, 9.72], [-0.0, 4.15, 10.47], [-1.8, 5.18, 11.2], [0.0, 4.15, 12.67], [-1.8, 5.19, 13.4], [5.39, 3.11, 14.14], [-1.8, 5.19, 15.6], [-1.8, 3.11, 16.34], [0.0, 4.15, 17.07], [-1.8, 3.11, 18.54], [0.0, 4.15, 19.27], [-1.8, 5.19, 20.0], [0.09, 4.1, 21.44], [-1.8, 5.19, 22.15], [-1.79, 3.24, 22.88], [-1.8, 5.19, 24.58], [-1.84, 3.16, 25.19], [0.06, 3.95, 25.76], [3.6, 2.07, 6.78], [-0.0, 6.21, 7.58], [5.39, 1.04, 8.32], [0.0, 6.22, 9.72], [5.38, 1.03, 10.47], [3.59, 2.07, 11.2], [5.39, 1.04, 12.67], [3.59, 2.07, 13.4], [3.59, 0.0, 14.14], [3.59, 2.07, 15.6], [3.59, 0.0, 16.34], [5.39, 1.04, 17.07], [3.59, 0.0, 18.54], [5.39, 1.04, 19.27], [3.59, 2.07, 20.0], [5.39, 1.04, 21.54], [3.6, 2.07, 22.21], [-0.11, 6.16, 22.88], [3.85, 1.94, 24.39], [-0.02, 6.16, 25.19], [5.38, 1.04, 26.51], [1.8, 5.19, 6.78], [1.79, 3.1, 7.58], [3.59, 4.15, 8.32], [1.8, 3.11, 9.72], [3.59, 4.15, 10.47], [1.8, 5.18, 11.2], [3.59, 4.15, 12.67], [1.8, 5.19, 13.4], [1.8, 3.11, 14.14], [1.8, 5.19, 15.6], [1.8, 3.11, 16.34], [3.59, 4.15, 17.07], [1.8, 3.11, 18.54], [3.59, 4.15, 19.27], [1.8, 5.19, 20.0], [3.5, 4.09, 21.44], [1.8, 5.2, 22.21], [1.79, 3.12, 23.07], [1.78, 5.48, 24.39], [1.79, 3.11, 25.12], [3.38, 4.19, 25.76], [2.82, 0.15, 38.08], [2.3, 1.64, 36.88], [2.82, 0.15, 35.36], [2.3, 1.63, 33.94], [2.81, 0.17, 32.45], [2.31, 1.68, 30.9], [2.81, 0.19, 29.51], [2.21, 1.59, 27.86], [3.84, 5.49, 38.08], [-0.26, 0.75, 36.88], [3.84, 5.49, 35.36], [-0.26, 0.75, 33.94], [3.84, 5.48, 32.45], [-0.23, 0.76, 30.99], [3.82, 5.47, 29.51], [-0.32, 0.72, 28.07], [-1.29, 3.71, 38.08], [-1.8, 5.19, 36.88], [-1.29, 3.71, 35.36], [-1.8, 5.19, 33.94], [-1.28, 3.71, 32.46], [-1.8, 5.19, 30.98], [-1.25, 3.69, 29.51], [-1.8, 5.19, 28.1], [1.28, 4.6, 38.08], [0.77, 6.08, 36.88], [1.28, 4.6, 35.36], [0.76, 6.08, 33.94], [1.28, 4.59, 32.48], [0.76, 6.05, 31.0], [1.29, 4.57, 29.41], [0.77, 6.14, 28.07], [3.33, 2.82, 38.08], [2.82, 4.3, 36.88], [3.33, 2.82, 35.36], [2.82, 4.3, 33.94], [3.32, 2.82, 32.49], [2.79, 4.28, 30.91], [3.3, 2.82, 29.4], [2.9, 4.23, 27.86], [5.38, 1.04, 38.08], [4.87, 2.52, 36.88], [5.38, 1.04, 35.36], [4.87, 2.52, 33.94], [5.39, 1.05, 32.46], [4.84, 2.55, 31.0], [5.38, 1.04, 29.64], [4.93, 2.48, 28.07], [0.76, 1.93, 38.08], [0.25, 3.41, 36.88], [0.76, 1.93, 35.36], [0.25, 3.41, 33.94], [0.77, 1.94, 32.49], [0.28, 3.39, 30.92], [0.79, 1.95, 29.4], [0.27, 3.51, 27.87]], "largest_force_eV_per_A": 0.038}, "run_times": ["structure search with the learned potential PET-MAD and D3 (140 atoms): 283 s on 16 vCPUs (Intel Xeon).", "r²SCAN+rVV10 potentials and edges of a bulk crystal in our DFT code (3 atoms): 3 s on 16 vCPUs (AMD EPYC).", "HSE06 band edges of a bulk crystal in our DFT code (3 atoms): 7 s on 16 vCPUs (Intel Xeon).", "r²SCAN+rVV10 relaxation of a slab in our DFT code, 5 runs (56 to 140 atoms): 94 to 1,158 s each on 16 vCPUs (Intel Xeon).", "r²SCAN+rVV10 single point of a slab in our DFT code, 2 runs (140 atoms): 267 to 320 s each on 60 vCPUs (Intel Xeon).", "r²SCAN+rVV10 single point of a slab in our DFT code, 3 runs (56 to 84 atoms): 89 to 160 s each on 16 vCPUs (Intel Xeon)."]}